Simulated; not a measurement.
{"property": "how strain changes a point defect's energies", "host": "wurtzite ZnO", "formula": "ZnO", "defect": "Li on a site of Zn paired with a vacancy of O", "symbol": "Li_Zn–v_O", "method": "Plane-wave PAW DFT, in a supercell of 140 sites with one k-point away from Γ, Gaussian smearing of 0.01 eV and no symmetry, at 0 K and without vibrations, dispersion or spin–orbit coupling. Each charge starts from its own lowest site, structure and spin, which a search of many sites, rebonded shapes and random moves had found in r²SCAN and HSE06, without strain and with an older build. HSE06 relaxed the atoms to 0.005 eV/Å without strain, and to 0.01 at each strain of the series. DD-r²SCAN and r²SCAN each moved the atoms again, without strain. Each method has its own lattice and elastic constants, and its cutoff's middle is 510 eV in HSE06, 570 eV in DD-r²SCAN and 570 eV in r²SCAN. DD-r²SCAN is a dielectric-dependent global hybrid on r²SCAN, whose 23.1% of exact exchange is the inverse of r²SCAN's optical permittivity. Each relaxed cell was searched for lower electronic states. A strained one starts from the unstrained structure and magnetic order, so another form may come lower under strain. Dipoles come from the stress less the perfect supercell's, averaged over the defect's own symmetry. Charged formation energies have Kumagai and Oba's correction, with r²SCAN's static permittivity and its slope in the strain. Their dipoles take the band edge's own slope, in place of the program's estimated offset.", "known_error": "Against measurements, and as a share of their mean size, HSE06 missed the volumes of 12 dopants in Si, Ge, GaAs and diamond by 20% on average, the pressure shifts of 16 levels in Si, Ge, GaAs and InP by 19%, and the traceless dipoles of 6 defects in Si and diamond by 26%, with every clear sign right. Most of those levels' shifts are largely the band's own. No other host was checked, and so no oxide or nitride.", "definitions": "Strain and stress are positive in tension. The conventional cell's a lies along x and its b in the plane of x and y, and tensors are listed as xx, yy, zz, yz, xz and xy. The elastic dipole is minus the formation energy's slope in the strain, with the atoms' chemical potentials fixed. The relaxation volume is that energy's slope in the pressure, where 1 Å³ is 6.24 meV/GPa. It's the crystal's change of volume at a fixed number of sites. An atom's listed neighbours are only its nearest, and may leave out bonds that are over about a tenth longer. So these volumes and the series leave out the new site that a vacancy's atom may take elsewhere, which its formation volume and enthalpy would include. A charged defect's values depend on where its electrons go, and have the Fermi level tied to the valence band's top unless they name the conduction band. Where a strain splits either edge, dipoles and slopes take its mean, while the series takes the highest valence state and the lowest conduction one. Under biaxial strain the crystal is a film on the named plane with a free face, and under uniaxial stress a bar along the named direction with free sides, both by linear elasticity. Slopes are for the printed orientation under each equivalent plane or direction. The series takes at each sign the one that lowers the energy most, as if the defect could turn. Each charge is oriented and turned by itself, so the difference of two charges' printed slopes needn't be a level's. The values hold only for the printed form and its copies under the host's symmetry. Any form on an unlike site or along an unlike bond (basal instead of along c, or the reverse) wasn't strained, though it can lie close in energy and have slopes of the other sign.", "notes": [], "host_crystal": {"space_group": "P6_3mc", "a_b_c_Å": {"HSE06": [3.249, 3.249, 5.221], "DD-r²SCAN": [3.226, 3.226, 5.176], "r²SCAN": [3.236, 3.236, 5.211]}, "volume_per_atom_Å3": {"HSE06": 11.94, "DD-r²SCAN": 11.66, "r²SCAN": 11.81}, "bulk_modulus_GPa": {"HSE06": 145, "DD-r²SCAN": 158, "r²SCAN": 150}, "elastic_constants_in_HSE06_GPa": {"C11": 213, "C12": 121, "C13": 105, "C33": 219, "C44": 43, "C66": 46}, "band_gap_eV": {"HSE06": 2.52, "DD-r²SCAN": 3.41, "r²SCAN": 1.26}, "gap_under_pressure_meV_per_GPa": {"HSE06": 16.1, "DD-r²SCAN": 15.4, "r²SCAN": 10.3}, "dipole_to_add_per_unit_charge_for_the_conduction_band_in_HSE06_eV": [1.6, 1.6, 3.6, 0.0, 0.0, 0.0]}, "states": [{"charge": 1, "net_spin_μB": 0, "structure_in_HSE06": {"point_group_within_0.1_Å": "m", "in_words": "One Li has 3 O at 1.87 to 1.88 Å, and lies 0.43 Å from a site of Zn, which in the perfect crystal has 4 neighbours at a mean 1.98 Å. A site of O, which in the perfect crystal has 4 neighbours at a mean 1.98 Å, is empty, with 1 Li at 2.41 Å and 3 Zn at 2.44 to 2.54 Å from its middle. The host's other largest moves are Zn by 0.55 Å, Zn by 0.47 Å and Zn by 0.47 Å.", "nearest_atoms_Å": ["Li 0.99 -0.57 0.38", "O 2.26 0.56 -0.37", "O 0.63 -0.37 2.22", "O 0.65 -2.25 -0.38", "Zn -0.98 2.90 0.40", "Zn -2.99 -0.59 0.39", "Zn -0.97 0.57 -2.92"]}, "Bader_charges_and_volumes_in_HSE06": "Li +0.89 e and 3.4 Å³; the perfect host's O -1.31 e and 13.4 Å³; the perfect host's Zn +1.31 e and 10.4 Å³", "elastic_dipole_eV": {"HSE06": [8.4, 8.0, 5.7, -0.1, 0.2, -0.4], "DD-r²SCAN": [8.8, 8.3, 6.0, -0.2, 0.3, -0.4], "r²SCAN": [8.5, 8.1, 6.1, -0.1, 0.2, -0.4]}, "relaxation_volume_Å3": {"HSE06": 8.1, "DD-r²SCAN": 7.7, "r²SCAN": 8.0}, "relaxation_volume_with_the_Fermi_level_at_the_conduction_band_Å3": {"HSE06": 10.7, "DD-r²SCAN": 10.2, "r²SCAN": 9.7}, "slopes_of_the_formation_energy": {"meV_per_%_of_biaxial_strain": {"(0 0 1)": {"HSE06": -109, "DD-r²SCAN": -110, "r²SCAN": -104}}, "meV_per_%_of_strain_under_uniaxial_stress": {"[1 0 0], [0 1 0]": {"HSE06": -34, "DD-r²SCAN": -34, "r²SCAN": -30}, "[1 1 0]": {"HSE06": -25, "DD-r²SCAN": -23, "r²SCAN": -21}}}}, {"charge": -1, "net_spin_μB": 0, "structure_in_HSE06": {"point_group_within_0.1_Å": "m", "in_words": "One Li has 3 O at 1.90 to 1.92 Å, and lies 0.29 Å from a site of Zn, which in the perfect crystal has 4 neighbours at a mean 1.98 Å. A site of O, which in the perfect crystal has 4 neighbours at a mean 1.98 Å, is empty, with 3 Zn at 1.72 Å and 1 Li at 2.27 Å from its middle.", "nearest_atoms_Å": ["Li 0.93 -0.54 0.37", "Zn -0.99 2.17 0.16", "Zn -2.37 -0.23 0.16", "Zn -0.98 0.56 -2.08", "O 2.34 0.52 -0.34", "O 0.72 -2.29 -0.34", "O 0.72 -0.41 2.27"]}, "Bader_charges_and_volumes_in_HSE06": "Li +0.89 e and 3.3 Å³", "elastic_dipole_eV": {"HSE06": [-7.6, -9.3, -8.7, -0.9, 1.5, -1.5], "DD-r²SCAN": [-8.8, -10.5, -10.0, -0.8, 1.5, -1.4], "r²SCAN": [-9.6, -11.3, -11.0, -0.9, 1.5, -1.5]}, "relaxation_volume_Å3": {"HSE06": -9.4, "DD-r²SCAN": -9.9, "r²SCAN": -11.3}, "relaxation_volume_with_the_Fermi_level_at_the_conduction_band_Å3": {"HSE06": -12.0, "DD-r²SCAN": -12.4, "r²SCAN": -13.0}, "slopes_of_the_formation_energy": {"meV_per_%_of_biaxial_strain": {"(0 0 1)": {"HSE06": 86, "DD-r²SCAN": 91, "r²SCAN": 97}}, "meV_per_%_of_strain_under_uniaxial_stress": {"[1 0 0], [0 1 0]": {"HSE06": 12, "DD-r²SCAN": 13, "r²SCAN": 13}, "[1 1 0]": {"HSE06": 48, "DD-r²SCAN": 49, "r²SCAN": 50}}}}], "levels": [{"transition": "(+1/-1)", "above_the_valence_band_eV": {"HSE06": 2.32, "DD-r²SCAN": 2.66, "r²SCAN": 1.25}, "growth_of_its_distance_from_the_valence_band_meV_per_GPa": {"HSE06": -55, "DD-r²SCAN": -55, "r²SCAN": -60}, "growth_of_its_distance_from_the_conduction_band_meV_per_GPa": {"HSE06": 71, "DD-r²SCAN": 71, "r²SCAN": 71}}], "agreement_of_the_methods": "Each of the defect's volumes and slopes has 3 methods. Of the 12 that aren't close to zero, they agree on every sign, and their range is a median 8% of the largest size. They agree on the order of the charges' volumes.", "series_in_HSE06": {"hydrostatic_pressure": {"volume_change_%": [-1.5, 0.0, 1.5], "pressure_GPa": [2.25, 0.0, -2.1], "band_gap_eV": [2.559, 2.524, 2.489], "charge_+1": {"change_in_formation_energy_meV": [104, 0, -113], "the_same_at_the_conduction_band_meV": [139, 0, -148], "mean_distance_from_Li_to_its_3_nearest_O_Å": [1.855, 1.873, 1.891], "mean_distance_from_an_empty_site_of_O_to_its_neighbours_Å": [2.43, 2.461, 2.491]}, "charge_-1": {"change_in_formation_energy_meV": [-140, 0, 118], "mean_distance_from_Li_to_its_3_nearest_O_Å": [1.892, 1.907, 1.923], "mean_distance_from_an_empty_site_of_O_to_its_neighbours_Å": [1.826, 1.854, 1.884]}, "(+1/-1)_above_the_valence_band_eV": [2.202, 2.324, 2.439]}, "biaxial_strain_on_(0 0 1)": {"strain_%": [-2.0, -1.0, 0.0, 1.0, 2.0], "stress_GPa": [-4.88, -2.39, 0.0, 2.27, 4.43], "volume_change_per_unit_strain": 1.04, "band_gap_eV": [2.508, 2.519, 2.524, 2.523, 2.516], "rise_of_the_valence_top_beyond_its_mean_slope_meV": [2, 1, 0, 1, 3], "charge_+1": {"change_in_formation_energy_meV": [175, 98, 0, -119, -256], "the_same_at_the_conduction_band_meV": [159, 93, 0, -120, -264], "mean_distance_from_Li_to_its_3_nearest_O_Å": [1.852, 1.862, 1.873, 1.884, 1.896], "mean_distance_from_an_empty_site_of_O_to_its_neighbours_Å": [2.414, 2.437, 2.461, 2.485, 2.508]}, "charge_-1": {"change_in_formation_energy_meV": [-197, -92, 0, 78, 138], "mean_distance_from_Li_to_its_3_nearest_O_Å": [1.89, 1.898, 1.907, 1.917, 1.927], "mean_distance_from_an_empty_site_of_O_to_its_neighbours_Å": [1.812, 1.832, 1.854, 1.878, 1.902]}, "(+1/-1)_above_the_valence_band_eV": [2.138, 2.229, 2.324, 2.422, 2.521], "notes": ["At +2%, (+1/-1) lies in the conduction band, so the charge -1 isn't stable in the gap there, though the supercell holds it."]}, "uniaxial_stress_along_[1 0 0]_unless_another_is_named": {"strain_%": [-1.0, 0.0, 1.0], "stress_GPa": [-1.33, 0.0, 1.3], "volume_change_per_unit_strain": 0.29, "band_gap_eV": [2.506, 2.524, 2.507], "rise_of_the_valence_top_beyond_its_mean_slope_meV": [17, 0, 16], "charge_+1": {"direction": ["[1 1 0]", null, "[1 0 0]"], "change_in_formation_energy_meV": [39, 0, -19], "the_same_at_the_conduction_band_meV": [21, 0, -36], "mean_distance_from_Li_to_its_3_nearest_O_Å": [1.867, 1.873, 1.874], "mean_distance_from_an_empty_site_of_O_to_its_neighbours_Å": [2.454, 2.461, 2.468]}, "charge_-1": {"direction": ["[1 1 0]", null, "[1 0 0]"], "change_in_formation_energy_meV": [-66, 0, -6], "mean_distance_from_Li_to_its_3_nearest_O_Å": [1.902, 1.907, 1.908], "mean_distance_from_an_empty_site_of_O_to_its_neighbours_Å": [1.851, 1.854, 1.862]}, "(+1/-1)_above_the_valence_band_eV": [2.271, 2.324, 2.331]}}, "run_times": ["HSE06 relaxation and search for lower states of the perfect supercell, in the DFT code (140 atoms): 24 s on one H200.", "HSE06 relaxation and search for lower states, in the DFT code, 2 runs (139 atoms): 28 to 33 s each on one H100.", "HSE06 relaxations and searches for lower states under strain of the perfect supercell, in the DFT code (140 atoms): 40 s on one H100.", "HSE06 relaxations and searches for lower states under strain of the perfect supercell, in the DFT code, 3 runs (140 atoms): 40 to 72 s each on one H200.", "HSE06 relaxations and searches for lower states under strain, in the DFT code, 2 runs (139 atoms): 147 to 177 s each on one H100.", "DD-r²SCAN relaxation and search for lower states of the perfect supercell, in the DFT code (140 atoms): 31 s on one H200.", "DD-r²SCAN relaxation and search for lower states, in the DFT code, 2 runs (139 atoms): 43 to 44 s each on one H100.", "r²SCAN relaxation and search for lower states of the perfect supercell, in the DFT code (140 atoms): 112 s on 8 vCPUs (AMD EPYC).", "r²SCAN relaxation and search for lower states, in the DFT code, 2 runs (139 atoms): 164 to 196 s each on 8 vCPUs (Intel Xeon)."]}